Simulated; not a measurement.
{"what": "One Cl atom of 25 eV hits a rearranged form of bare β-Si₃N₄(0001), along the normal, as an ion from a plasma would", "aimed_at": "a point 0.1 Å from the highest Si atom", "series": "Other records change one of the energy, the projectile, the angle, the aim and the surface.", "method": "Born–Oppenheimer dynamics on r²SCAN forces from plane-wave PAW DFT in VASP, at a cutoff of 400 eV, with the PAW files Si_GW, N_GW_new, H_GW and Cl_h, the Γ point, Gaussian smearing of 0.08 eV and no dipole correction. Our script moved the atoms by velocity Verlet, with a varying time step. The slab was relaxed in r²SCAN, to forces of 0.02 eV/Å, and starts at rest, with no thermal or zero-point motion. The Cl arrives as a neutral atom with 25 eV far from the surface, and stands for an ion that has been neutralised on its way in. It starts spin-polarised, and the total spin is free to change. The atoms at the slab's back are on weak springs, with friction and a mass of at least 16 daltons, so that they take up the shock as a deep solid would. Atoms over 4.9 Å to the side of the first contact have a weaker friction, which takes up what would have spread sideways, unless the projectile has touched them or they're off their sites. Spin-polarised states are tried as atoms come loose. They're also tried every 70 steps while a bond is broken. If a trial's state is lower, and the atom or group that gains the moment is loose, that gets the difference back as motion, having been pulled back by too high a state. Otherwise the difference is lost. Whatever comes clear of the slab is taken out of the cell, and its energy is corrected for the rest of its way by calculating it and the slab apart. The run ends 60 fs after the last atom had 1 eV or was on its way out, or at a limit of time or steps. It goes on for up to 510 fs after the hardest collision while a halogen, or a projectile heavier than He, is driven in and most of the energy is potential, since it may then rebound. If a bond has changed, an atom other than H is over 2 Å from its place, or the slab has gained or lost an atom, it's then relaxed with its back held, which is a sudden quench. Any fall to another spin state that VASP made by itself, between trials, counts in the total's error.", "surface": "The slab was cut from the bulk crystal, with five atomic planes. Its lowest layers are held at the bulk's places, and their cut bonds are capped with H. Its top was annealed with the learned potential PET-MAD-S 1.6, and r²SCAN+rVV10 then chose among several forms. This is the cleaved face, whose threefold Si and twofold N atoms have states in the gap. The crystal's own narrow channels run straight through the slab, to its held back. All that, and any count in its name, describes the surface as it was first made. A further search with nothing added, on learned potentials and then in DFT, found a rearranged form, which is the start here. Its energy against the first, in eV a cell, is -1.51 in r²SCAN+rVV10, -1.93 in RPBE and -1.71 in rev-vdW-DF2. Back bonds broken: 3 Si–N. New ones: 9 Si–N. Pairs of tetrahedra that share an edge, which may be unusually reactive: 9, against 0 at first. A real surface needn't have this form. The cell is Si₄₅N₆₀H₁₈, over 150 Å², and 7.5 Å thick. Here only 60 atoms count as its back, and the rest are free.", "known_errors": "This is one trajectory, and no yield or mean. The first collision changes smoothly with the aim and the energy, but what leaves and what damage stays can change wholly with a shift of a few tenths of an Å, as a real surface's vibrations would bring. The surface is undamaged, where one under a plasma is soon disordered. The electrons stay in their ground state, so an ion's neutralisation energy and any heating of the electrons are left out. Along the part of its path that lies no more than 1 Å outside the slab, Lindhard and Scharff's formula puts the projectile's loss to them at 0.1 eV (under 1% of its energy), which is only a rough guide for so slow an atom, and ignores the slab's gap, which should lessen it. The usual cells' sizes and frictions were tested with the learned potential NEP89 and a ZBL repulsion, on 780 impacts of Ar at 25 to 75 eV on 13 surfaces, against cells of about 800 to 1,500 atoms, which for the amorphous ones were wider but no deeper. The projectile's fate was the same in 97%, and the energy that it kept differed by a mean 0.4% of the impact's. Where either cell lost an atom off its top, both lost as many in about 70%. The counts of broken bonds differed by 28% of their mean. This sort of impact hasn't been checked against measurements.", "depths": "Depths count down from the host's top, which is the highest atom of its own elements in the slab at rest, outside any loose molecule, and are negative above that. Bonds are judged by distance.", "first_atoms_near_the_line_of_flight_in_r²SCAN": [{"atom": "Si", "depth_Å": 0.61, "off_the_line_by_Å": 0.1, "bonded_to": "4 N", "its_shortest_bond_Å": 1.68, "Bader_charge_e": 3.01}, {"atom": "N", "depth_Å": 0.0, "off_the_line_by_Å": 1.66, "bonded_to": "2 Si", "its_shortest_bond_Å": 1.63, "Bader_charge_e": -2.14}, {"atom": "N", "depth_Å": 0.46, "off_the_line_by_Å": 1.78, "bonded_to": "3 Si", "its_shortest_bond_Å": 1.74, "Bader_charge_e": -2.22}, {"atom": "N", "depth_Å": 0.78, "off_the_line_by_Å": 1.71, "bonded_to": "3 Si", "its_shortest_bond_Å": 1.73, "Bader_charge_e": -2.25}], "outcome_in_r²SCAN": "The Cl stays, and once relaxed lies 1.0 Å above the host's top, bonded to 1 Si (2.00 Å). Nothing leaves within 304 fs. Once relaxed, atoms of the slab that have moved by over 1 Å: 1 Si and 1 N (the deepest began 0.7 Å beneath the host's top). The furthest move is 2.80 Å. Bonds between its remaining atoms that are broken: 2 Si–N. New ones: 1 Si–N (1.86 Å).", "the_trajectory_in_r²SCAN": {"fs": 304, "steps": 167, "the_projectile's_greatest_depth_Å": -0.64, "its_closest_approaches_Å": {"N": 1.93, "Si": 1.41}, "greatest_kinetic_energy_of_one_of_the_slab's_atoms_eV": {"Si": {"in_the_trajectory": 13.82, "from_a_head-on_collision_of_two_free_atoms": 24.66}, "N": {"in_the_trajectory": 5.9, "from_a_head-on_collision_of_two_free_atoms": 20.3}}, "where_the_energy_is_at_the_end_eV": {"the_motion_of_all_that_left": 0.0, "the_motion_of_all_that_stayed": 5.78, "potential_energy": 5.25, "taken_up_by_friction": 13.91, "lost_by_the_total's_error": 0.05}, "some_steps": {"columns": ["fs", "the projectile's depth, Å", "its kinetic energy, eV", "its nearest atom, Å", "the slab's kinetic energy, eV", "the potential energy, eV"], "rows": [[0.8, -3.16, 25.27, "N 3.57", 0.0, -0.27], [6.1, -2.53, 25.46, "N 3.03", 0.01, -0.47], [11.5, -1.9, 25.69, "Si 2.50", 0.06, -0.75], [16.8, -1.27, 23.69, "Si 1.85", 0.23, 1.05], [22.3, -0.75, 6.46, "Si 1.41", 4.73, 13.92], [29.6, -0.65, 0.22, "Si 1.94", 15.76, 8.94], [63.7, -1.07, 0.59, "N 3.19", 4.67, 18.56], [96.8, -1.28, 0.7, "Si 3.13", 6.68, 14.63], [173.0, -1.38, 0.47, "Si 2.30", 7.43, 10.53], [200.7, -1.59, 1.26, "Si 1.99", 7.91, 7.85], [225.7, -1.69, 1.07, "Si 2.26", 7.89, 6.52], [295.9, -1.78, 0.19, "Si 2.28", 5.95, 5.39]]}}, "the_hardest_collision": {"about": "The step with the greatest force on the projectile, before anything had left. Its potential energy counts from the slab at rest and the projectile far away, and is a single point in each method on r²SCAN's structures.", "fs": 22.3, "depth_Å": -0.75, "nearest_atom": "Si", "distance_Å": 1.41, "r²SCAN_force_eV_per_Å": 64.5, "the_projectile's_kinetic_energy_eV": 6.46, "potential_energy_eV": {"r²SCAN": 13.92, "r²SCAN+rVV10": 13.79, "PBEsol": 13.35, "RPBE": 14.59}, "the_methods'_spread": "1.24 eV, which is 5% of the impact's energy"}, "afterwards": {"about": "The slab was relaxed in r²SCAN to forces of 0.06 eV/Å, which can leave a few tenths of an eV of strain. The lasting energy is that of this slab over the untouched slab's and the free projectile's. The other methods' are single points on r²SCAN's structures.", "lasting_energy_eV (negative is downhill)": {"r²SCAN": -1.12, "r²SCAN+rVV10": -1.18, "PBEsol": -0.79, "RPBE": -0.7}, "methods_on_its_sign": "they agree", "starting_places_with_no_like_atom_within_1_Å": "1 Si and 1 N", "net_moment_before_and_after_μB": [0.0, 1.0], "the_projectile's_place": "-1.11 -0.11 0.99", "the_furthest_moves_of_over_1_Å": ["N from -1.66 -0.15 0.00 to -4.03 0.71 1.21", "Si from -2.83 0.76 -0.66 to -4.15 1.43 -0.26"]}, "tests": [{"test": "The whole impact again in PBEsol, on the slab relaxed in that at the same lattice", "outcome": "The Cl stays, and once relaxed lies 1.7 Å above the host's top, bonded to 1 N (1.65 Å). Nothing leaves within 530 fs. Once relaxed, atoms of the slab that have moved by over 1 Å: 2 Si and 3 N (the deepest began 3.5 Å beneath the host's top). The furthest move is 2.71 Å. Bonds between its remaining atoms that are broken: 7 Si–N. New ones: 6 Si–N and 1 Si–Si (1.73 to 2.15 Å).", "the_projectile's_greatest_depth_Å": -0.62, "the_fastest_recoil_eV": 14.77}, {"test": "The whole impact again in RPBE, on the slab relaxed in that at the same lattice", "outcome": "The Cl stays, and once relaxed lies 2.3 Å above the host's top, bonded to 1 N (1.68 Å). Nothing leaves within 356 fs. Once relaxed, atoms of the slab that have moved by over 1 Å: 2 Si and 2 N (the deepest began 0.7 Å beneath the host's top). The furthest move is 2.28 Å. Bonds between its remaining atoms that are broken: 4 Si–N. New ones: 2 Si–N and 1 Si–Si (1.78 to 2.36 Å).", "the_projectile's_greatest_depth_Å": -0.6, "the_fastest_recoil_eV": 14.02}], "starting_structure": {"about": "36 atoms at and beneath the first contact, relaxed in r²SCAN. All places are in Cartesian Å, with x and y from the aim, and z from the host's top. The line of flight crosses x = y = 0 at z = -0.61.", "cell": [[-6.579, 11.395, 0.0], [-13.158, 0.0, 0.0], [0.0, 0.0, 21.5]], "r²SCAN_gap_on_these_k-points_eV": 3.24, "atoms": ["N -1.66 -0.15 0.00", "N 1.42 1.08 -0.46", "N -2.75 2.45 -0.53", "N 3.83 -1.34 -0.53", "Si -0.09 -0.03 -0.61", "Si -2.83 0.76 -0.66", "Si 3.75 -3.03 -0.66", "N 1.02 -1.37 -0.78", "Si 2.49 -0.23 -0.90", "N -0.08 3.37 -1.71", "N -0.08 -4.23 -1.71", "Si 0.83 -2.71 -1.86", "Si 0.83 4.89 -1.86", "N -4.08 0.49 -1.88", "N 2.50 -3.31 -1.88", "N 2.50 4.29 -1.88", "Si -1.80 3.04 -1.93", "Si 4.78 -0.76 -1.93", "Si -1.80 -4.55 -1.93", "Si 0.87 1.90 -1.94", "N 3.69 0.58 -1.99", "N -2.89 -3.22 -1.99", "N -0.31 0.67 -2.19", "N 0.24 -1.99 -3.36", "Si -3.06 -2.25 -3.39", "N 1.83 1.86 -3.40", "Si 3.52 1.55 -3.39", "N -2.30 2.14 -3.40", "N -2.26 -0.73 -3.42", "Si -0.58 -0.43 -3.44", "Si -3.27 0.68 -3.44", "Si 3.31 -3.12 -3.44", "N -0.09 0.39 -4.86", "Si 0.93 1.79 -4.86", "Si 0.56 -2.84 -4.86", "N -0.11 3.16 -4.86"]}, "run_times": ["r²SCAN relaxation in VASP (123 atoms): 603 s on 32 vCPUs (Intel Xeon).", "single points of a free atom or molecule in VASP, in several spin states (r²SCAN) (1 atoms): 28 s on 16 vCPUs (AMD EPYC).", "a leg of a r²SCAN trajectory in VASP, 2 runs (124 atoms): 5,756 to 7,269 s each on 32 vCPUs (AMD EPYC).", "r²SCAN relaxation in VASP, after an impact (124 atoms): 3,133 s on 32 vCPUs (Intel Xeon).", "single points in VASP (r²SCAN, r²SCAN+rVV10, PBEsol, RPBE), 3 runs (123 to 124 atoms): 268 to 544 s each on 32 vCPUs (AMD EPYC, Intel Xeon).", "single points of a free atom or molecule in VASP, in several spin states (r²SCAN, r²SCAN+rVV10, PBEsol, RPBE) (1 atoms): 68 s on 16 vCPUs (AMD EPYC).", "r²SCAN single point in VASP, with Bader's charges by critic2 (123 atoms): 191 s on 32 vCPUs (Intel Xeon).", "PBEsol relaxation in VASP (123 atoms): 2,386 s on 32 vCPUs (AMD EPYC).", "single points of a free atom or molecule in VASP, in several spin states (PBEsol) (1 atoms): 25 s on 16 vCPUs (AMD EPYC).", "a leg of a PBEsol trajectory in VASP, 2 runs (124 atoms): 6,955 to 7,277 s each on 32 vCPUs (AMD EPYC).", "PBEsol relaxation in VASP, after an impact (124 atoms): 632 s on 32 vCPUs (AMD EPYC).", "RPBE relaxation in VASP (123 atoms): 373 s on 32 vCPUs (Intel Xeon).", "single points of a free atom or molecule in VASP, in several spin states (RPBE) (1 atoms): 13 s on 16 vCPUs (AMD EPYC).", "a leg of a RPBE trajectory in VASP, 2 runs (124 atoms): 2,944 to 7,284 s each on 32 vCPUs (Intel Xeon).", "RPBE relaxation in VASP, after an impact (124 atoms): 1,002 s on 32 vCPUs (AMD EPYC)."]}